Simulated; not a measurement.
{"series": "Mo clusters on bare GaN(10-10)", "what_changes": "the number of atoms", "about": "These values are gathered from the members' own records, and the series may have further members that aren't given here. A pair of members is compared in the methods that have both. The methods disagree on it if two put it in opposite orders, each by more than any stated margin, and it's otherwise too close to tell if one is within that margin. Signs are counted likewise. A percentage is null where the mean size is within the margin. Agreement between methods doesn't show that they're right.", "quantities": [{"quantity": "binding of the last atom, against a lone adatom, in eV", "methods_and_checks": ["Slab DFT in our DFT code, on the lowest flat and heaped clusters that a search with learned potentials and DFT found. Each semilocal method relaxed those, and any hybrid's or VASP's values are single points. A positive binding is a gain. One that breaks or much stretches a bond of the slab counts as reacted, and is used only where no other was found, or where most clusters react. A cluster is heaped if an atom sits on top of others, or stands over 1.2 Å above one and clearly further from the slab, so an upright one counts. Any other is called flat, and can be tilted, puckered or even three-dimensional. Either may be a saddle. This method missed our own marks against measurements. In r²SCAN+rVV10, dimers' binding on metals had a median error of 47% (0.09 eV; always guessing the measured median gives 34%), too strong in 6 of 14, with the right sign in 10 of 11 changes over 0.1 eV. Lone atoms' binding, nearly all on metals, had a median error of 26% (0.53 eV; always guessing the measured median gives 15%), too strong in 21 of 26, with the right sign in 48 of 62 changes over 0.1 eV. Whether the flat cluster of six is the lower gave the observed wetting in 50 of 59 pairs, and wrongly said 'wets' in 9 and 'does not wet' in 0, while guessing that metals alone are wetted gets 50. No nitride, silica or passivated face was among these. The search can miss a form's lowest cluster, and the slab, its mesh or a sheet's cell can be too small. A search of twice the effort from another seed, on 25 random pairs whose surface mostly stays intact, ended over 0.1 eV lower for 8 of 129 structures and as much higher for 1 (by at most 1.2 eV, or 11% of that one's binding against free atoms). It found 6 forms that the first hadn't, and missed 3. With a denser mesh (and a metal one layer thicker) or a wider sheet, the binding per atom of 12 clusters of four against free atoms moved by at most 0.09 eV (2%). Heaped less flat moved by at most 0.11 eV (10% of its mean size), but for one case whose new search missed the lowest heap, by 2.0 eV."], "members": [{"member": "2 atoms", "note": "Its own record lists doubts.", "r²SCAN+rVV10": 1.92, "PBEsol": 2.42, "rev-vdW-DF2": 2.23, "HSE06+D3(BJ)": 1.88}, {"member": "3 atoms", "note": "A reacted structure lies 0.8 eV lower in r²SCAN+rVV10. Its own record lists doubts.", "r²SCAN+rVV10": 1.07, "PBEsol": 1.48, "rev-vdW-DF2": 1.14}, {"member": "4 atoms", "note": "A reacted structure lies 1.3 eV lower in r²SCAN+rVV10. Its own record lists doubts.", "r²SCAN+rVV10": 1.85, "PBEsol": 2.15, "rev-vdW-DF2": 1.93}, {"member": "5 atoms", "note": "Its own record lists doubts.", "r²SCAN+rVV10": 1.97, "PBEsol": 2.25, "rev-vdW-DF2": 2.18}, {"member": "6 atoms", "note": "Its flat form's atoms differ in height by 0.9 Å, so that form isn't a level layer. Its own record lists doubts.", "r²SCAN+rVV10": 2.08, "PBEsol": 2.53, "rev-vdW-DF2": 2.2}], "agreement": {"margin": 0.05, "all methods": {"on_each_member's_sign": {"agree": 5, "disagree": 0}, "on_each_pair's_order": {"agree": 7, "disagree": 0, "too_close_to_tell": 3}}, "PBEsol against r²SCAN+rVV10": {"on_each_member's_sign": {"agree": 5, "disagree": 0}, "on_each_pair's_order": {"agree": 9, "disagree": 0, "too_close_to_tell": 1}, "mean_difference": 0.388, "mean_absolute_difference_as_percent_of_the_mean_size": 21.8, "mean_absolute_difference_in_changes_between_members_as_percent_of_their_mean_size": 27.6}, "rev-vdW-DF2 against r²SCAN+rVV10": {"on_each_member's_sign": {"agree": 5, "disagree": 0}, "on_each_pair's_order": {"agree": 7, "disagree": 0, "too_close_to_tell": 3}, "mean_difference": 0.158, "mean_absolute_difference_as_percent_of_the_mean_size": 8.9, "mean_absolute_difference_in_changes_between_members_as_percent_of_their_mean_size": 28.5}}}, {"quantity": "energy per atom over the bulk metal, in eV", "methods_and_checks": ["Slab DFT in our DFT code, on the lowest flat and heaped clusters that a search with learned potentials and DFT found. Each semilocal method relaxed those, and any hybrid's or VASP's values are single points. A positive binding is a gain. One that breaks or much stretches a bond of the slab counts as reacted, and is used only where no other was found, or where most clusters react. A cluster is heaped if an atom sits on top of others, or stands over 1.2 Å above one and clearly further from the slab, so an upright one counts. Any other is called flat, and can be tilted, puckered or even three-dimensional. Either may be a saddle. This method missed our own marks against measurements. In r²SCAN+rVV10, dimers' binding on metals had a median error of 47% (0.09 eV; always guessing the measured median gives 34%), too strong in 6 of 14, with the right sign in 10 of 11 changes over 0.1 eV. Lone atoms' binding, nearly all on metals, had a median error of 26% (0.53 eV; always guessing the measured median gives 15%), too strong in 21 of 26, with the right sign in 48 of 62 changes over 0.1 eV. Whether the flat cluster of six is the lower gave the observed wetting in 50 of 59 pairs, and wrongly said 'wets' in 9 and 'does not wet' in 0, while guessing that metals alone are wetted gets 50. No nitride, silica or passivated face was among these. The search can miss a form's lowest cluster, and the slab, its mesh or a sheet's cell can be too small. A search of twice the effort from another seed, on 25 random pairs whose surface mostly stays intact, ended over 0.1 eV lower for 8 of 129 structures and as much higher for 1 (by at most 1.2 eV, or 11% of that one's binding against free atoms). It found 6 forms that the first hadn't, and missed 3. With a denser mesh (and a metal one layer thicker) or a wider sheet, the binding per atom of 12 clusters of four against free atoms moved by at most 0.09 eV (2%). Heaped less flat moved by at most 0.11 eV (10% of its mean size), but for one case whose new search missed the lowest heap, by 2.0 eV."], "members": [{"member": "2 atoms", "note": "Its own record lists doubts.", "r²SCAN+rVV10": 2.42, "PBEsol": 2.57, "rev-vdW-DF2": 2.3}, {"member": "3 atoms", "note": "A reacted structure lies 0.8 eV lower in r²SCAN+rVV10. Its own record lists doubts.", "r²SCAN+rVV10": 2.38, "PBEsol": 2.48, "rev-vdW-DF2": 2.3}, {"member": "4 atoms", "note": "A reacted structure lies 1.3 eV lower in r²SCAN+rVV10. Its own record lists doubts.", "r²SCAN+rVV10": 2.17, "PBEsol": 2.27, "rev-vdW-DF2": 2.09}, {"member": "5 atoms", "note": "Its own record lists doubts.", "r²SCAN+rVV10": 2.01, "PBEsol": 2.12, "rev-vdW-DF2": 1.92}, {"member": "6 atoms", "note": "Its flat form's atoms differ in height by 0.9 Å, so that form isn't a level layer. Its own record lists doubts.", "r²SCAN+rVV10": 1.89, "PBEsol": 1.98, "rev-vdW-DF2": 1.81}], "agreement": {"margin": 0.04, "all methods": {"on_each_member's_sign": {"agree": 5, "disagree": 0}, "on_each_pair's_order": {"agree": 9, "disagree": 0, "too_close_to_tell": 1}}, "PBEsol against r²SCAN+rVV10": {"on_each_member's_sign": {"agree": 5, "disagree": 0}, "on_each_pair's_order": {"agree": 9, "disagree": 0, "too_close_to_tell": 1}, "mean_difference": 0.11, "mean_absolute_difference_as_percent_of_the_mean_size": 5.1, "mean_absolute_difference_in_changes_between_members_as_percent_of_their_mean_size": 9.1}, "rev-vdW-DF2 against r²SCAN+rVV10": {"on_each_member's_sign": {"agree": 5, "disagree": 0}, "on_each_pair's_order": {"agree": 9, "disagree": 0, "too_close_to_tell": 1}, "mean_difference": -0.09, "mean_absolute_difference_as_percent_of_the_mean_size": 4.1, "mean_absolute_difference_in_changes_between_members_as_percent_of_their_mean_size": 6.3}}}, {"quantity": "heaped less flat, for the whole cluster (positive if flat is lower), in eV", "methods_and_checks": ["Slab DFT in our DFT code, on the lowest flat and heaped clusters that a search with learned potentials and DFT found. Each semilocal method relaxed those, and any hybrid's or VASP's values are single points. A positive binding is a gain. One that breaks or much stretches a bond of the slab counts as reacted, and is used only where no other was found, or where most clusters react. A cluster is heaped if an atom sits on top of others, or stands over 1.2 Å above one and clearly further from the slab, so an upright one counts. Any other is called flat, and can be tilted, puckered or even three-dimensional. Either may be a saddle. This method missed our own marks against measurements. In r²SCAN+rVV10, dimers' binding on metals had a median error of 47% (0.09 eV; always guessing the measured median gives 34%), too strong in 6 of 14, with the right sign in 10 of 11 changes over 0.1 eV. Lone atoms' binding, nearly all on metals, had a median error of 26% (0.53 eV; always guessing the measured median gives 15%), too strong in 21 of 26, with the right sign in 48 of 62 changes over 0.1 eV. Whether the flat cluster of six is the lower gave the observed wetting in 50 of 59 pairs, and wrongly said 'wets' in 9 and 'does not wet' in 0, while guessing that metals alone are wetted gets 50. No nitride, silica or passivated face was among these. The search can miss a form's lowest cluster, and the slab, its mesh or a sheet's cell can be too small. A search of twice the effort from another seed, on 25 random pairs whose surface mostly stays intact, ended over 0.1 eV lower for 8 of 129 structures and as much higher for 1 (by at most 1.2 eV, or 11% of that one's binding against free atoms). It found 6 forms that the first hadn't, and missed 3. With a denser mesh (and a metal one layer thicker) or a wider sheet, the binding per atom of 12 clusters of four against free atoms moved by at most 0.09 eV (2%). Heaped less flat moved by at most 0.11 eV (10% of its mean size), but for one case whose new search missed the lowest heap, by 2.0 eV."], "members": [{"member": "3 atoms", "note": "A reacted structure lies 0.8 eV lower in r²SCAN+rVV10. Its own record lists doubts.", "r²SCAN+rVV10": 1.01, "PBEsol": 0.94, "rev-vdW-DF2": 0.99}, {"member": "4 atoms", "note": "A reacted structure lies 1.3 eV lower in r²SCAN+rVV10. Its own record lists doubts.", "r²SCAN+rVV10": 0.73, "PBEsol": 0.54, "rev-vdW-DF2": 0.6, "HSE06+D3(BJ)": 0.63}, {"member": "5 atoms", "note": "Its own record lists doubts.", "r²SCAN+rVV10": 0.89, "PBEsol": 0.65, "rev-vdW-DF2": 0.68}, {"member": "6 atoms", "note": "Its flat form's atoms differ in height by 0.9 Å, so that form isn't a level layer. Its own record lists doubts.", "r²SCAN+rVV10": 0.72, "PBEsol": 0.3, "rev-vdW-DF2": 0.39, "HSE06+D3(BJ)": 0.85}], "agreement": {"margin": 0.05, "all methods": {"on_each_member's_sign": {"agree": 4, "disagree": 0}, "on_each_pair's_order": {"agree": 5, "disagree": 1}}, "PBEsol against r²SCAN+rVV10": {"on_each_member's_sign": {"agree": 4, "disagree": 0}, "on_each_pair's_order": {"agree": 5, "disagree": 0, "too_close_to_tell": 1}, "mean_difference": -0.23, "mean_absolute_difference_as_percent_of_the_mean_size": 27.5, "mean_absolute_difference_in_changes_between_members_as_percent_of_their_mean_size": 106.8}, "rev-vdW-DF2 against r²SCAN+rVV10": {"on_each_member's_sign": {"agree": 4, "disagree": 0}, "on_each_pair's_order": {"agree": 5, "disagree": 0, "too_close_to_tell": 1}, "mean_difference": -0.172, "mean_absolute_difference_as_percent_of_the_mean_size": 20.6, "mean_absolute_difference_in_changes_between_members_as_percent_of_their_mean_size": 98.1}, "HSE06+D3(BJ) against r²SCAN+rVV10": {"on_each_member's_sign": {"agree": 2, "disagree": 0}, "on_each_pair's_order": {"agree": 0, "disagree": 0, "too_close_to_tell": 1}, "mean_difference": 0.015, "mean_absolute_difference_as_percent_of_the_mean_size": 15.9, "mean_absolute_difference_in_changes_between_members_as_percent_of_their_mean_size": null}}}]}